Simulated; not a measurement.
{"formula": "Y(CO3)F", "space_group": "P-62m", "property": "infrared spectrum", "method": {"name": "r²SCAN, from the harmonic vibrations at Γ and the Born charges", "program": "dft", "known_error": "In our tests of r²SCAN on 200 measured infrared and Raman lines of 41 crystals, half of the frequencies were within 1.6% and nine in ten within 7%, soft ones worst, but no intensity was compared with a measurement."}, "notes": ["By symmetry, the optical modes are 5A1′ + 6E″, seen in Raman spectra alone; 6A2″, seen in infrared spectra alone; 11E′, seen in both Raman and infrared spectra; and 2A1″ + 4A2′, seen in neither.", "Only a few kinds of bond are examined in naming a mode's motion, so it may also stretch others.", "The lines are at their harmonic, transverse frequencies, and a negative one is imaginary. Stability away from Γ wasn't calculated. Intensities are areas, averaged over directions and for a mole of the formula as it's written. A relative one has the largest as 100, and is null where symmetry forbids the line. Brackets give the direction of the field that is absorbed. Only the main shares of the kinetic energy are given.", "The remaining notes are on the crystal's structure and ground state.", "The gap in r²SCAN is typically 20 to 30% too narrow, by our tests."], "caution": "The crystal's structure or ground state is in some doubt; see the notes after the results.", "values": {"infrared_active_lines": 17, "strongest_line_cm-1": null, "as_calculated_for_the_unstable_structure": {"strongest_line_cm-1": 1495, "its_intensity_km_per_mol": 1739, "total_intensity_km_per_mol": 4340, "highest_polar_longitudinal_frequency_cm-1": 1631, "lines": [{"frequency_cm-1": -78, "symmetry": "A2″ (∥ c)", "relative_intensity": 0, "raman_active": false, "kinetic_energy": "O 73%, F 27%", "motion": "turns CO₃ groups"}, {"frequency_cm-1": -42, "symmetry": "E″", "relative_intensity": null, "raman_active": true, "kinetic_energy": "O 61%, Y 39%", "motion": "turns CO₃ groups"}, {"frequency_cm-1": 133, "symmetry": "A2′", "relative_intensity": null, "raman_active": false, "kinetic_energy": "O 94%", "motion": "turns CO₃ groups"}, {"frequency_cm-1": 137, "symmetry": "A1″", "relative_intensity": null, "raman_active": false, "kinetic_energy": "F 74%, O 26%"}, {"frequency_cm-1": 143, "symmetry": "E″", "relative_intensity": null, "raman_active": true, "kinetic_energy": "Y 50%, O 47%"}, {"frequency_cm-1": 157, "symmetry": "E′ (⊥ c)", "relative_intensity": 33, "raman_active": true, "kinetic_energy": "Y 44%, O 42%"}, {"frequency_cm-1": 158, "symmetry": "A1′", "relative_intensity": null, "raman_active": true, "kinetic_energy": "O 60%, Y 28%", "motion": "shifts CO₃ groups"}, {"frequency_cm-1": 169, "symmetry": "E′ (⊥ c)", "relative_intensity": 3, "raman_active": true, "kinetic_energy": "O 51%, Y 30%"}, {"frequency_cm-1": 189, "symmetry": "E′ (⊥ c)", "relative_intensity": 0, "raman_active": true, "kinetic_energy": "Y 49%, O 32%"}, {"frequency_cm-1": 193, "symmetry": "A2′", "relative_intensity": null, "raman_active": false, "kinetic_energy": "Y 87%"}, {"frequency_cm-1": 197, "symmetry": "A2″ (∥ c)", "relative_intensity": 27, "raman_active": false, "kinetic_energy": "Y 45%, O 31%, F 19%"}, {"frequency_cm-1": 219, "symmetry": "E″", "relative_intensity": null, "raman_active": true, "kinetic_energy": "O 76%", "motion": "shifts CO₃ groups"}, {"frequency_cm-1": 228, "symmetry": "A2″ (∥ c)", "relative_intensity": 0, "raman_active": false, "kinetic_energy": "F 78%, O 19%"}, {"frequency_cm-1": 240, "symmetry": "A1′", "relative_intensity": null, "raman_active": true, "kinetic_energy": "Y 72%, O 22%"}, {"frequency_cm-1": 249, "symmetry": "E′ (⊥ c)", "relative_intensity": 0, "raman_active": true, "kinetic_energy": "O 71%, Y 19%", "motion": "turns CO₃ groups"}, {"frequency_cm-1": 280, "symmetry": "A2′", "relative_intensity": null, "raman_active": false, "kinetic_energy": "O 70%, C 23%", "motion": "shifts CO₃ groups"}, {"frequency_cm-1": 289, "symmetry": "E″", "relative_intensity": null, "raman_active": true, "kinetic_energy": "O 98%", "motion": "turns CO₃ groups"}, {"frequency_cm-1": 300, "symmetry": "A2″ (∥ c)", "relative_intensity": 1, "raman_active": false, "kinetic_energy": "F 64%, O 32%"}, {"frequency_cm-1": 331, "symmetry": "A1″", "relative_intensity": null, "raman_active": false, "kinetic_energy": "O 74%, F 26%", "motion": "turns CO₃ groups"}, {"frequency_cm-1": 343, "symmetry": "E′ (⊥ c)", "relative_intensity": 2, "raman_active": true, "kinetic_energy": "F 94%", "motion": "stretches Y–F"}, {"frequency_cm-1": 384, "symmetry": "E′ (⊥ c)", "relative_intensity": 4, "raman_active": true, "kinetic_energy": "F 75%, O 20%", "motion": "stretches Y–F"}, {"frequency_cm-1": 465, "symmetry": "E′ (⊥ c)", "relative_intensity": 6, "raman_active": true, "kinetic_energy": "F 85%", "motion": "stretches Y–F"}, {"frequency_cm-1": 673, "symmetry": "E′ (⊥ c)", "relative_intensity": 0, "raman_active": true, "kinetic_energy": "O 90%", "motion": "bends CO₃ groups"}, {"frequency_cm-1": 691, "symmetry": "A1′", "relative_intensity": null, "raman_active": true, "kinetic_energy": "O 89%", "motion": "bends CO₃ groups"}, {"frequency_cm-1": 738, "symmetry": "E″", "relative_intensity": null, "raman_active": true, "kinetic_energy": "O 92%", "motion": "bends CO₃ groups"}, {"frequency_cm-1": 743, "symmetry": "A2″ (∥ c)", "relative_intensity": 0, "raman_active": false, "kinetic_energy": "O 92%", "motion": "bends CO₃ groups"}, {"frequency_cm-1": 861, "symmetry": "E′ (⊥ c)", "relative_intensity": 7, "raman_active": true, "kinetic_energy": "C 77%, O 23%", "motion": "bends CO₃ groups"}, {"frequency_cm-1": 872, "symmetry": "A2′", "relative_intensity": null, "raman_active": false, "kinetic_energy": "C 76%, O 24%", "motion": "bends CO₃ groups"}, {"frequency_cm-1": 1133, "symmetry": "A1′", "relative_intensity": null, "raman_active": true, "kinetic_energy": "O 99%", "motion": "stretches C–O symmetrically"}, {"frequency_cm-1": 1135, "symmetry": "E′ (⊥ c)", "relative_intensity": 0, "raman_active": true, "kinetic_energy": "O 100%", "motion": "stretches C–O symmetrically"}, {"frequency_cm-1": 1441, "symmetry": "A1′", "relative_intensity": null, "raman_active": true, "kinetic_energy": "C 71%, O 29%", "motion": "stretches C–O antisymmetrically"}, {"frequency_cm-1": 1489, "symmetry": "E″", "relative_intensity": null, "raman_active": true, "kinetic_energy": "C 75%, O 25%", "motion": "stretches C–O antisymmetrically"}, {"frequency_cm-1": 1495, "symmetry": "A2″ (∥ c)", "relative_intensity": 100, "raman_active": false, "kinetic_energy": "C 74%, O 25%", "motion": "stretches C–O antisymmetrically"}, {"frequency_cm-1": 1499, "symmetry": "E′ (⊥ c)", "relative_intensity": 64, "raman_active": true, "kinetic_energy": "C 71%, O 29%", "motion": "stretches C–O antisymmetrically"}]}}, "structure": {"cell": {"a": 6.873, "c": 4.757}, "sites": [["Y", "3f", 0.3229, 0, 0], ["C", "3g", 0.6036, 0, 0.5], ["O", "3g", 0.4162, 0, 0.5], ["O", "6i", 0.6916, 0, 0.2641], ["F", "1a", 0, 0, 0], ["F", "2c", "1/3", "2/3", 0]], "relaxed_in": "r²SCAN", "starting_structure": "a guess, made by putting other elements into another crystal's structure, and relaxing or resizing it with learned potentials"}, "ground_state": {"method": "r²SCAN", "program": "dft", "energy_above_hull_meV_per_atom": 44, "magnetic_order": "none"}, "notes_on_the_results": {"notes": ["No line or strength counts as a value, since the structure is unstable.", "The Born charges, as means over directions and each element's atoms, are 4.05 for Y, 2.27 for C, −1.65 for O and −1.38 for F. A line's dipole needn't follow from the mean Born charges, since their principal values run from 0.43 to 3.53 for C, from −2.86 to −0.68 for O and from −1.82 to −0.79 for F.", "An imaginary frequency means that in r²SCAN the crystal would distort along that vibration. Moving the atoms along the vibration at 78i cm⁻¹ would lower the space group to P31m.", "The remaining notes are on the crystal's structure and ground state.", "The crystal lies 44 meV per atom above another structure of this formula, one from our own calculations in space group P-62c."]}, "run_times": {"this_property": ["r²SCAN DFPT Γ-point phonons, permittivity and Born charges with their ground state (18 atoms, 80 k-points, further k-points of its own for the field's response): 57 s on 16 vCPUs (Intel Xeon)."]}}